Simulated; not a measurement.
{"material": "I-42m Cu₂HgSiTe₄(103) on Pnnm InS(101)", "family": "junctions of semiconductors and insulators", "design": {"substrate": "InS", "film": "Cu2HgSiTe4", "fit": 1}, "method": "One abrupt interface between two stoichiometric slabs in vacuum, at 0 K, with the film strained to the substrate. Indices are on the axes of each space group's standard setting. Each crystal was relaxed beforehand in r²SCAN+rVV10 in VASP. The learned potential PET-MAD ranked its faces and endings, and with D3 chose the arrangement, and but for magnetic metals and some other magnets set the film's thinning and inner displacements and each slab's far face, which DFT holds as they are. r²SCAN+rVV10 in our DFT code (PAW, 480 eV, dipole correction) relaxed up to 6 Å on each side of the interface, and the same atoms of each slab alone, for up to three pairs of endings. The values are those of the pair with the highest work of separation less the cost of its two cuts, which is the potential's less what the bare slabs gain in DFT. Band edges are those of the unstrained bulk crystals in HSE06, plus any spin–orbit shift from r²SCAN in VASP, lined up by the atoms' potentials in each slab's middle, and followed to the interface along any field there.", "check_against_measurements": {"summary": "The valence offsets were compared with published measurements on 103 pairs, whatever face was measured, and the conduction offsets on 40, many of them derived from measured gaps. They were 0.91 and 0.93 eV off (root mean square). Half of the valence offsets were within 0.38 eV, but 19 missed by over 1 eV, and the worst by 3.9 eV. Sorted afterwards, those with a face that is said to be made neutral by a partly filled plane, or with a warning of a field, did no better than predicting no change, and those with a gap of over 6 eV were about 1.2 eV off. The work and the dipole are unchecked. About a fifth of the library was added after this comparison: most of its magnets, ordered alloys and semimetals, every crystal of over 24 atoms, and those with Pr, Nd or a noble gas.", "properties": {"valence offset": {"bar": "missed, with a mean error in a change of 0.92 eV, against a bar of 0.35 and 1.76 for predicting no change", "least_change_taken_as_resolved": "0.95 eV"}, "conduction offset": {"bar": "missed, with a mean error in a change of 0.70 eV, against a bar of 0.35 and 1.42 for predicting no change", "least_change_taken_as_resolved": "0.95 eV"}}}, "known_limit": "Our DFT code often warns that a k-mesh, which is shifted off Γ, lacks the crystal's symmetry. For 107 bulk crystals with that warning, the HSE06 gaps were within 0.1 eV of VASP's. Its effect on the slabs is untested.", "warnings": ["Spin–orbit coupling may close or invert Cu₂HgSiTe₄'s gap, which these edges don't allow for, so they may be out by a few tenths of an eV.", "Nothing tests how far the two crystals would react in time, or whether this interface could be grown. Other faces, endings or oxygen contents can give very different values."], "caution": "Some of these results are doubtful; see the notes after them.", "substrate": {"formula": "InS", "space_group": "Pnnm", "lattice_lengths_A": [4.488, 10.7, 3.954], "face": "(101)", "cells_in_the_ending": 1, "outer_planes_before_relaxing": "In₂, S₄ at 0.4 Å, In₂ at 0.7 Å, In₂ at 3.0 Å", "on_the_relaxed_bare_face": "each element's outermost atom lies at a depth of 0.0 Å for S and 0.2 Å for In", "hse06_gap_eV": 1.89, "r2scan_rvv10_gap_without_spin_orbit_coupling_eV": 1.48, "spin_orbit_coupling_included": true, "bare_ionisation_energy_eV": 5.74, "bare_electron_affinity_eV": 3.86}, "film": {"formula": "Cu2HgSiTe4", "space_group": "I-42m", "lattice_lengths_A": [6.121, 6.121, 11.793], "face": "(103)", "cells_in_the_ending": 1, "outer_planes_before_relaxing": "Cu, Te at 0.4 Å, Hg at 0.8 Å, Te at 1.3 Å", "on_the_relaxed_bare_face": "each element's outermost atom lies at a depth of 0.0 Å for Te, 0.8 Å for Cu, 1.1 Å for Hg and 2.2 Å for Si", "note": "The lattice lengths are the unstrained crystal's, and the bare levels the strained film's.", "hse06_gap_eV": 0.69, "r2scan_rvv10_gap_without_spin_orbit_coupling_eV": 0.3, "spin_orbit_coupling_included": true, "bare_ionisation_energy_eV": 4.92, "bare_electron_affinity_eV": 4.23}, "fit": "2 cells of Cu₂HgSiTe₄(103) on 2 of InS(101), with [010] along [10-1], in 128.0 Å² and 240 atoms; the film is strained by −1.9% and −2.3% in the plane and +2.0% along its normal", "values": {"valence_offset_eV": 0.8, "conduction_offset_eV": -0.4, "work_of_separation_J_per_m2": 0.46, "shortest_distance_across_A": 2.2, "interface_dipole_eV": -0.02, "alignment": "straddling (type I), with the lower conduction edge in Cu₂HgSiTe₄ and the higher valence edge in Cu₂HgSiTe₄"}, "standard_errors": {}, "definitions": {"valence_offset_eV": "The film's valence edge less the substrate's.", "conduction_offset_eV": "The film's conduction edge less the substrate's.", "work_of_separation_J_per_m2": "The energy to part the interface into two relaxed slabs, with the film still strained.", "shortest_distance_across_A": "The shortest distance between an atom of the substrate and one of the film.", "interface_dipole_eV": "How far joining raises the film's levels against the substrate's, from where a common vacuum level puts them."}, "search": ["the learned potential PET-MAD, with D3's dispersion, relaxed 32 placings of 2 pairs of endings, and has a work of separation of 0.48 J/m² for this one", "InS ends, before relaxing and in one cell of its face, in In₂, S₄ at 0.4 Å, In₂ at 0.7 Å, In₂ at 3.0 Å", "Cu₂HgSiTe₄ ends, before relaxing and in one cell of its face, in Cu, Te at 0.4 Å, Hg at 0.8 Å, Te at 1.3 Å"], "other_endings": ["in the same DFT with Cu₂HgSiTe₄ ending in Te, Si at 0.6 Å, CuTe at 1.3 Å, Te at 1.8 Å, which ranks 0.33 J/m² behind: valence offset +0.01 eV, conduction offset −1.18 eV, dipole −0.70 eV and work of separation 0.14 J/m², with a bare ionisation energy of 5.03 eV for Cu₂HgSiTe₄ and Si–In nearest across (its joined cell's furthest atom, of Te, moved 0.82 Å; less sure, for next to no gap in the joined cell)"], "bonding": "shortest distance across 2.20 Å (Cu–S, the film's atom first); contacts within 1.17 times their covalent radii and 0.7 Å of both atoms' shortest: Cu–S 1.6 per nm² at 2.20–2.23 Å, Cu–In 0.8 per nm² at 2.91 Å, Te–In 0.8 per nm² at 3.04 Å", "structure": {"cell_A": [[5.981, 0.0, 0.0], [0.0, 21.4, 0.0], [0.0, 0.0, 60.48]], "symbols": "In In S S S S In In In In S S S S In In In In S S S S In In In In S S S S In In In In S S S S In In In In S S S S In In In In S S S S In In In In S S S S In In In In S S S S In In In In S S S S In In In In S S S S In In In In S S S S In In In In S S S S In In In In S S S S In In In In S S S S In In In In S S S S In In Te Si Te Cu Te Hg Te Cu Te Si Te Cu Te Hg Te Cu Te Si Te Cu Te Hg Te Cu Te Si Te Cu Te Hg Te Cu Te Si Te Cu Te Hg Te Cu Te Si Te Cu Te Hg Te Cu Te Si Te Cu Te Hg Te Cu Te Si Te Cu Te Hg Te Cu Te Si Te Cu Te Hg Te Cu Te Si Te Cu Te Hg Te Cu Te Si Te Cu Te Hg Te Cu Te Si Te Cu Te Hg Te Cu Te Si Te Cu Te Hg Te Cu Te Si Te Cu Te Hg Te Cu", "substrate_atoms": 128, "positions_from_the_learned_potential_A": [[0.28, 9.5, 7.3], [3.27, 6.56, 7.31], [0.6, 3.79, 7.06], [3.59, 1.56, 7.1], [0.74, 7.03, 7.17], [3.73, 9.03, 7.17], [1.13, 1.46, 7.47], [4.13, 3.9, 7.47], [3.43, 9.49, 9.71], [0.43, 6.56, 9.7], [3.76, 3.79, 10.07], [0.76, 1.57, 10.07], [3.87, 7.01, 10.07], [0.88, 9.04, 10.07], [4.21, 1.36, 10.36], [1.22, 4.0, 10.37], [0.69, 9.42, 12.63], [3.68, 6.62, 12.63], [1.05, 3.71, 12.95], [4.04, 1.64, 12.95], [1.17, 6.99, 13.06], [4.16, 9.06, 13.06], [1.53, 1.28, 13.37], [4.52, 4.07, 13.37], [4.06, 9.42, 15.6], [1.07, 6.62, 15.6], [4.41, 3.71, 15.91], [1.42, 1.64, 15.91], [4.54, 6.99, 16.02], [1.55, 9.06, 16.02], [4.9, 1.28, 16.34], [1.91, 4.07, 16.34], [1.44, 9.42, 18.57], [4.43, 6.62, 18.57], [1.8, 3.71, 18.88], [4.79, 1.64, 18.88], [1.93, 6.99, 18.99], [4.92, 9.06, 18.99], [2.28, 1.28, 19.31], [5.27, 4.07, 19.31], [4.81, 9.42, 21.53], [1.82, 6.62, 21.53], [5.17, 3.71, 21.85], [2.17, 1.64, 21.85], [5.29, 6.99, 21.96], [2.3, 9.06, 21.96], [5.65, 1.28, 22.27], [2.66, 4.07, 22.27], [2.11, 9.42, 24.47], [5.21, 6.67, 24.62], [2.55, 3.67, 24.83], [5.53, 1.58, 24.79], [2.66, 7.0, 24.89], [5.57, 9.15, 24.85], [3.03, 1.2, 25.24], [5.98, 4.03, 25.17], [5.28, 9.24, 27.46], [2.27, 6.7, 27.39], [5.78, 3.65, 27.74], [2.88, 1.64, 27.76], [5.78, 6.86, 27.62], [2.9, 8.92, 28.37], [0.39, 1.21, 28.16], [3.26, 4.1, 27.58], [0.28, 20.2, 7.3], [3.27, 17.26, 7.31], [0.6, 14.49, 7.06], [3.59, 12.26, 7.1], [0.74, 17.73, 7.17], [3.73, 19.73, 7.17], [1.13, 12.16, 7.47], [4.13, 14.6, 7.47], [3.43, 20.19, 9.71], [0.43, 17.26, 9.7], [3.76, 14.49, 10.07], [0.76, 12.27, 10.07], [3.87, 17.71, 10.07], [0.88, 19.74, 10.07], [4.21, 12.06, 10.36], [1.22, 14.7, 10.37], [0.69, 20.12, 12.63], [3.68, 17.32, 12.63], [1.05, 14.41, 12.95], [4.04, 12.34, 12.95], [1.17, 17.69, 13.06], [4.16, 19.76, 13.06], [1.53, 11.98, 13.37], [4.52, 14.77, 13.37], [4.06, 20.12, 15.6], [1.07, 17.32, 15.6], [4.41, 14.41, 15.91], [1.42, 12.34, 15.91], [4.54, 17.69, 16.02], [1.55, 19.76, 16.02], [4.9, 11.98, 16.34], [1.91, 14.77, 16.34], [1.44, 20.12, 18.57], [4.43, 17.32, 18.57], [1.8, 14.41, 18.88], [4.79, 12.34, 18.88], [1.93, 17.69, 18.99], [4.92, 19.76, 18.99], [2.28, 11.98, 19.31], [5.27, 14.77, 19.31], [4.81, 20.12, 21.53], [1.82, 17.32, 21.53], [5.17, 14.41, 21.85], [2.17, 12.34, 21.85], [5.29, 17.69, 21.96], [2.3, 19.76, 21.96], [5.65, 11.98, 22.27], [2.66, 14.77, 22.27], [2.17, 20.08, 24.52], [5.18, 17.36, 24.5], [2.46, 14.41, 24.83], [5.43, 12.34, 24.83], [2.66, 17.66, 24.87], [5.65, 19.79, 24.92], [2.89, 11.96, 25.27], [5.91, 14.78, 25.22], [5.38, 20.09, 27.5], [2.49, 17.52, 27.43], [5.64, 14.37, 27.76], [2.58, 12.35, 27.8], [0.03, 17.71, 27.89], [2.99, 19.8, 28.08], [0.02, 11.9, 27.99], [3.09, 14.82, 27.79], [4.87, 12.52, 53.42], [2.73, 3.75, 52.26], [1.65, 5.89, 52.63], [2.73, 7.74, 51.33], [1.31, 9.77, 51.69], [3.17, 11.8, 51.29], [4.62, 3.53, 50.68], [0.37, 5.44, 50.44], [4.83, 7.45, 50.03], [0.17, 9.53, 49.47], [4.73, 11.53, 48.9], [0.2, 13.6, 48.67], [1.55, 4.8, 48.23], [3.23, 7.01, 47.79], [1.54, 9.22, 47.34], [3.17, 11.1, 46.93], [1.77, 13.2, 46.71], [0.2, 4.48, 46.1], [4.77, 6.48, 45.49], [0.18, 8.58, 45.28], [4.52, 10.46, 44.86], [0.24, 12.66, 44.41], [1.54, 4.16, 43.96], [3.17, 6.05, 43.56], [1.77, 8.15, 43.34], [3.19, 10.13, 42.72], [1.78, 12.13, 42.12], [0.18, 3.53, 41.9], [4.52, 5.41, 41.49], [0.24, 7.61, 41.04], [4.53, 9.81, 40.59], [0.18, 11.7, 40.18], [4.76, 13.8, 39.96], [3.19, 5.08, 39.35], [1.78, 7.07, 38.74], [3.17, 9.18, 38.53], [1.53, 11.06, 38.11], [3.23, 13.26, 37.66], [4.53, 4.76, 37.21], [0.18, 6.65, 36.81], [4.76, 8.75, 36.59], [0.2, 10.73, 35.97], [4.77, 12.71, 35.38], [3.18, 4.15, 35.12], [1.55, 6.08, 34.76], [3.29, 8.21, 34.21], [1.64, 10.49, 33.89], [3.51, 12.24, 33.2], [4.87, 3.74, 33.25], [0.19, 5.84, 32.63], [4.81, 7.84, 31.9], [5.73, 10.16, 32.31], [4.34, 11.57, 30.84], [5.77, 13.73, 31.67], [1.5, 5.49, 30.53], [3.05, 7.47, 30.06], [1.88, 1.82, 53.42], [5.72, 14.45, 52.26], [4.64, 16.59, 52.63], [5.72, 18.44, 51.33], [4.3, 20.47, 51.69], [0.17, 1.1, 51.29], [1.63, 14.23, 50.68], [3.37, 16.14, 50.44], [1.84, 18.15, 50.03], [3.16, 20.23, 49.47], [1.73, 0.83, 48.9], [3.19, 2.9, 48.67], [4.54, 15.5, 48.23], [0.24, 17.71, 47.79], [4.53, 19.92, 47.34], [0.18, 0.4, 46.93], [4.76, 2.5, 46.71], [3.19, 15.18, 46.1], [1.78, 17.18, 45.49], [3.17, 19.28, 45.28], [1.53, 21.16, 44.86], [3.23, 1.96, 44.41], [4.53, 14.86, 43.96], [0.18, 16.75, 43.56], [4.76, 18.85, 43.34], [0.2, 20.83, 42.72], [4.77, 1.43, 42.12], [3.17, 14.23, 41.9], [1.53, 16.11, 41.49], [3.23, 18.31, 41.04], [1.54, 20.51, 40.59], [3.17, 1.0, 40.18], [1.77, 3.1, 39.96], [0.2, 15.78, 39.35], [4.77, 17.77, 38.74], [0.18, 19.88, 38.53], [4.52, 0.36, 38.11], [0.24, 2.56, 37.66], [1.54, 15.46, 37.21], [3.17, 17.35, 36.81], [1.77, 19.45, 36.59], [3.19, 0.03, 35.97], [1.78, 2.04, 35.37], [0.17, 14.83, 35.15], [4.51, 16.74, 34.74], [0.22, 18.96, 34.27], [4.52, 21.19, 33.82], [0.3, 1.61, 33.33], [1.89, 14.31, 33.33], [3.06, 16.45, 32.67], [1.66, 18.43, 31.91], [2.74, 20.68, 32.15], [1.26, 0.96, 31.06], [2.78, 3.19, 31.5], [4.33, 15.94, 30.61], [0.17, 17.61, 30.07]], "relaxed_positions_A": [[0.28, 9.5, 7.3], [3.27, 6.56, 7.31], [0.6, 3.79, 7.06], [3.59, 1.56, 7.1], [0.74, 7.03, 7.17], [3.73, 9.03, 7.17], [1.13, 1.46, 7.47], [4.13, 3.9, 7.47], [3.43, 9.49, 9.71], [0.43, 6.56, 9.7], [3.76, 3.79, 10.07], [0.76, 1.57, 10.07], [3.87, 7.01, 10.07], [0.88, 9.04, 10.07], [4.21, 1.36, 10.36], [1.22, 4.0, 10.37], [0.69, 9.42, 12.63], [3.68, 6.62, 12.63], [1.05, 3.71, 12.95], [4.04, 1.64, 12.95], [1.17, 6.99, 13.06], [4.16, 9.06, 13.06], [1.53, 1.28, 13.37], [4.52, 4.07, 13.37], [4.06, 9.42, 15.6], [1.07, 6.62, 15.6], [4.41, 3.71, 15.91], [1.42, 1.64, 15.91], [4.54, 6.99, 16.02], [1.55, 9.06, 16.02], [4.9, 1.28, 16.34], [1.91, 4.07, 16.34], [1.44, 9.42, 18.57], [4.43, 6.62, 18.57], [1.8, 3.71, 18.88], [4.79, 1.64, 18.88], [1.93, 6.99, 18.99], [4.92, 9.06, 18.99], [2.28, 1.28, 19.31], [5.27, 4.07, 19.31], [4.81, 9.42, 21.53], [1.82, 6.62, 21.53], [5.17, 3.71, 21.85], [2.17, 1.64, 21.85], [5.29, 6.99, 21.96], [2.3, 9.06, 21.96], [5.65, 1.28, 22.27], [2.66, 4.07, 22.27], [2.09, 9.42, 24.46], [5.21, 6.66, 24.61], [2.55, 3.66, 24.83], [5.54, 1.59, 24.8], [2.64, 7.01, 24.89], [5.55, 9.14, 24.84], [3.05, 1.19, 25.26], [5.99, 4.03, 25.19], [5.26, 9.25, 27.46], [2.25, 6.71, 27.39], [5.78, 3.63, 27.74], [2.89, 1.64, 27.77], [5.76, 6.87, 27.63], [2.89, 8.92, 28.38], [0.41, 1.19, 28.16], [3.27, 4.11, 27.57], [0.28, 20.2, 7.3], [3.27, 17.26, 7.31], [0.6, 14.49, 7.06], [3.59, 12.26, 7.1], [0.74, 17.73, 7.17], [3.73, 19.73, 7.17], [1.13, 12.16, 7.47], [4.13, 14.6, 7.47], [3.43, 20.19, 9.71], [0.43, 17.26, 9.7], [3.76, 14.49, 10.07], [0.76, 12.27, 10.07], [3.87, 17.71, 10.07], [0.88, 19.74, 10.07], [4.21, 12.06, 10.36], [1.22, 14.7, 10.37], [0.69, 20.12, 12.63], [3.68, 17.32, 12.63], [1.05, 14.41, 12.95], [4.04, 12.34, 12.95], [1.17, 17.69, 13.06], [4.16, 19.76, 13.06], [1.53, 11.98, 13.37], [4.52, 14.77, 13.37], [4.06, 20.12, 15.6], [1.07, 17.32, 15.6], [4.41, 14.41, 15.91], [1.42, 12.34, 15.91], [4.54, 17.69, 16.02], [1.55, 19.76, 16.02], [4.9, 11.98, 16.34], [1.91, 14.77, 16.34], [1.44, 20.12, 18.57], [4.43, 17.32, 18.57], [1.8, 14.41, 18.88], [4.79, 12.34, 18.88], [1.93, 17.69, 18.99], [4.92, 19.76, 18.99], [2.28, 11.98, 19.31], [5.27, 14.77, 19.31], [4.81, 20.12, 21.53], [1.82, 17.32, 21.53], [5.17, 14.41, 21.85], [2.17, 12.34, 21.85], [5.29, 17.69, 21.96], [2.3, 19.76, 21.96], [5.65, 11.98, 22.27], [2.66, 14.77, 22.27], [2.16, 20.09, 24.51], [5.16, 17.36, 24.5], [2.47, 14.39, 24.83], [5.45, 12.35, 24.84], [2.64, 17.66, 24.85], [5.63, 19.78, 24.91], [2.92, 11.95, 25.27], [5.94, 14.79, 25.23], [5.38, 20.09, 27.49], [2.48, 17.52, 27.42], [5.67, 14.36, 27.77], [2.62, 12.36, 27.79], [0.02, 17.7, 27.88], [3.0, 19.79, 28.07], [0.06, 11.89, 27.9], [3.12, 14.83, 27.76], [4.87, 12.52, 53.41], [2.73, 3.75, 52.25], [1.65, 5.9, 52.62], [2.73, 7.74, 51.33], [1.31, 9.78, 51.68], [3.17, 11.8, 51.29], [4.62, 3.53, 50.68], [0.38, 5.44, 50.44], [4.83, 7.46, 50.02], [0.17, 9.54, 49.46], [4.73, 11.54, 48.9], [0.2, 13.6, 48.66], [1.56, 4.8, 48.23], [3.23, 7.02, 47.78], [1.54, 9.22, 47.33], [3.18, 11.11, 46.93], [1.77, 13.21, 46.71], [0.2, 4.49, 46.09], [4.77, 6.48, 45.49], [0.18, 8.58, 45.27], [4.52, 10.47, 44.86], [0.24, 12.67, 44.4], [1.54, 4.17, 43.96], [3.18, 6.06, 43.55], [1.77, 8.16, 43.33], [3.19, 10.14, 42.72], [1.78, 12.13, 42.11], [0.18, 3.53, 41.9], [4.52, 5.42, 41.48], [0.24, 7.62, 41.03], [4.53, 9.82, 40.58], [0.19, 11.71, 40.18], [4.76, 13.81, 39.96], [3.19, 5.09, 39.34], [1.78, 7.08, 38.74], [3.17, 9.18, 38.52], [1.53, 11.07, 38.11], [3.23, 13.27, 37.65], [4.53, 4.77, 37.21], [0.19, 6.66, 36.8], [4.76, 8.75, 36.58], [0.2, 10.74, 35.97], [4.76, 12.73, 35.37], [3.18, 4.15, 35.13], [1.56, 6.08, 34.77], [3.29, 8.23, 34.22], [1.64, 10.5, 33.87], [3.48, 12.25, 33.2], [4.86, 3.73, 33.25], [0.2, 5.82, 32.63], [4.82, 7.82, 31.91], [5.74, 10.12, 32.29], [4.36, 11.58, 30.87], [5.79, 13.74, 31.64], [1.51, 5.49, 30.52], [3.05, 7.47, 30.08], [1.88, 1.83, 53.41], [5.72, 14.45, 52.25], [4.64, 16.6, 52.62], [5.72, 18.44, 51.33], [4.3, 20.48, 51.68], [0.18, 1.1, 51.29], [1.63, 14.23, 50.68], [3.37, 16.14, 50.44], [1.84, 18.16, 50.02], [3.16, 20.24, 49.46], [1.74, 0.84, 48.9], [3.19, 2.9, 48.66], [4.55, 15.5, 48.23], [0.24, 17.72, 47.78], [4.53, 19.92, 47.33], [0.19, 0.41, 46.93], [4.76, 2.51, 46.71], [3.19, 15.19, 46.09], [1.78, 17.18, 45.49], [3.17, 19.28, 45.27], [1.53, 21.17, 44.86], [3.23, 1.97, 44.4], [4.53, 14.87, 43.96], [0.19, 16.76, 43.55], [4.76, 18.86, 43.33], [0.2, 20.84, 42.72], [4.77, 1.43, 42.11], [3.17, 14.23, 41.9], [1.53, 16.12, 41.48], [3.23, 18.32, 41.03], [1.54, 20.52, 40.58], [3.18, 1.01, 40.18], [1.77, 3.11, 39.96], [0.2, 15.79, 39.34], [4.77, 17.78, 38.74], [0.18, 19.88, 38.52], [4.52, 0.37, 38.11], [0.24, 2.57, 37.65], [1.54, 15.47, 37.21], [3.18, 17.36, 36.8], [1.77, 19.45, 36.58], [3.19, 0.04, 35.97], [1.77, 2.04, 35.36], [0.17, 14.82, 35.16], [4.52, 16.75, 34.75], [0.23, 18.97, 34.27], [4.52, 21.18, 33.81], [0.29, 1.61, 33.33], [1.87, 14.32, 33.34], [3.06, 16.45, 32.68], [1.66, 18.43, 31.9], [2.73, 20.67, 32.15], [1.29, 0.99, 31.07], [2.82, 3.2, 31.47], [4.32, 15.94, 30.61], [0.17, 17.59, 30.08]], "largest_force_eV_per_A": 0.028}, "notes_on_the_results": {"warnings": ["Alone, the slab of Cu₂HgSiTe₄ has rearranged, moving an atom of Cu by 1.3 Å. Its bare levels are that slab's, and the work is measured against it."]}, "run_times": ["structure search with the learned potential PET-MAD and D3 (240 atoms): 775 s on 16 vCPUs (AMD EPYC).", "r²SCAN+rVV10 potentials and edges of a bulk crystal in our DFT code, 2 runs (8 atoms): 10 s each on 16 vCPUs (AMD EPYC, Intel Xeon).", "HSE06 band edges of a bulk crystal in our DFT code, 2 runs (8 atoms): 8 to 24 s each on 16 vCPUs (AMD EPYC).", "r²SCAN+rVV10 relaxation of a slab in our DFT code, 2 runs (240 atoms): 826 to 1,586 s each on 60 vCPUs (Intel Xeon).", "r²SCAN+rVV10 single point of a slab in our DFT code, 2 runs (240 atoms): 401 to 428 s each on 60 vCPUs (Intel Xeon).", "r²SCAN+rVV10 relaxation of a slab in our DFT code, 3 runs (112 to 128 atoms): 271 to 514 s each on 16 vCPUs (AMD EPYC, Intel Xeon).", "r²SCAN+rVV10 single point of a slab in our DFT code, 3 runs (112 to 128 atoms): 236 to 722 s each on 16 vCPUs (Intel Xeon)."]}